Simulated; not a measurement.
{"series": "Ag clusters on α-cristobalite SiO₂(101) with 4.9 single silanols per nm²", "what_changes": "the number of atoms", "about": "These values are gathered from the members' own records, and the series may have further members that aren't given here. A pair of members is compared in the methods that have both. The methods disagree on it if two put it in opposite orders, each by more than any stated margin, and it's otherwise too close to tell if one is within that margin. Signs are counted likewise. A percentage is null where the mean size is within the margin. Agreement between methods doesn't show that they're right.", "quantities": [{"quantity": "heaped less flat, for the whole cluster (positive if flat is lower), in eV", "methods_and_checks": ["Slab DFT in our DFT code, on the lowest flat and heaped clusters that a search with learned potentials and DFT found. Each semilocal method relaxed those, and any hybrid's or VASP's values are single points. A positive binding is a gain. One that breaks or much stretches a bond of the slab counts as reacted, and is used only where no other was found, or where most clusters react. A cluster is heaped if an atom sits on top of others, or stands over 1.2 Å above one and clearly further from the slab, so an upright one counts. Any other is called flat, and can be tilted, puckered or even three-dimensional. Either may be a saddle. This method missed our own marks against measurements. In r²SCAN+rVV10, dimers' binding on metals had a median error of 47% (0.09 eV; always guessing the measured median gives 34%), too strong in 6 of 14, with the right sign in 10 of 11 changes over 0.1 eV. Lone atoms' binding, nearly all on metals, had a median error of 26% (0.53 eV; always guessing the measured median gives 15%), too strong in 21 of 26, with the right sign in 48 of 62 changes over 0.1 eV. Whether the flat cluster of six is the lower gave the observed wetting in 50 of 59 pairs, and wrongly said 'wets' in 9 and 'does not wet' in 0, while guessing that metals alone are wetted gets 50. No nitride, silica or passivated face was among these. The search can miss a form's lowest cluster, and the slab, its mesh or a sheet's cell can be too small. A search of twice the effort from another seed, on 25 random pairs whose surface mostly stays intact, ended over 0.1 eV lower for 8 of 129 structures and as much higher for 1 (by at most 1.2 eV, or 11% of that one's binding against free atoms). It found 6 forms that the first hadn't, and missed 3. With a denser mesh (and a metal one layer thicker) or a wider sheet, the binding per atom of 12 clusters of four against free atoms moved by at most 0.09 eV (2%). Heaped less flat moved by at most 0.11 eV (10% of its mean size), but for one case whose new search missed the lowest heap, by 2.0 eV."], "members": [{"member": "2 atoms", "note": "Its flat form's atoms differ in height by 1.7 Å, so that form isn't a level layer.", "r²SCAN+rVV10": -0.01, "PBEsol": 0.0, "rev-vdW-DF2": -0.02, "HSE06+D3(BJ)": -0.02}, {"member": "3 atoms", "note": "Its own record lists doubts.", "r²SCAN+rVV10": -0.02, "PBEsol": -0.1, "rev-vdW-DF2": -0.05}, {"member": "4 atoms", "note": "Its own record lists doubts.", "r²SCAN+rVV10": 0.02, "PBEsol": -0.02, "rev-vdW-DF2": -0.01, "HSE06+D3(BJ)": -0.01}, {"member": "5 atoms", "note": "Its flat form's atoms differ in height by 0.9 Å, so that form isn't a level layer. Its own record lists doubts.", "r²SCAN+rVV10": 0.0, "PBEsol": 0.0, "rev-vdW-DF2": -0.02}, {"member": "6 atoms", "note": "Its flat form's atoms differ in height by 0.8 Å, so that form isn't a level layer.", "r²SCAN+rVV10": -0.02, "rev-vdW-DF2": -0.05, "HSE06+D3(BJ)": -0.05}], "agreement": {"margin": 0.05, "all methods": {"on_each_member's_sign": {"agree": 0, "disagree": 0, "too_close_to_tell": 5}, "on_each_pair's_order": {"agree": 0, "disagree": 0, "too_close_to_tell": 10}}, "rev-vdW-DF2 against r²SCAN+rVV10": {"on_each_member's_sign": {"agree": 0, "disagree": 0, "too_close_to_tell": 5}, "on_each_pair's_order": {"agree": 0, "disagree": 0, "too_close_to_tell": 10}, "mean_difference": -0.024, "mean_absolute_difference_as_percent_of_the_mean_size": null, "mean_absolute_difference_in_changes_between_members_as_percent_of_their_mean_size": null}, "PBEsol against r²SCAN+rVV10": {"on_each_member's_sign": {"agree": 0, "disagree": 0, "too_close_to_tell": 4}, "on_each_pair's_order": {"agree": 0, "disagree": 0, "too_close_to_tell": 6}, "mean_difference": -0.0275, "mean_absolute_difference_as_percent_of_the_mean_size": null, "mean_absolute_difference_in_changes_between_members_as_percent_of_their_mean_size": null}, "HSE06+D3(BJ) against r²SCAN+rVV10": {"on_each_member's_sign": {"agree": 0, "disagree": 0, "too_close_to_tell": 3}, "on_each_pair's_order": {"agree": 0, "disagree": 0, "too_close_to_tell": 3}, "mean_difference": -0.0233, "mean_absolute_difference_as_percent_of_the_mean_size": null, "mean_absolute_difference_in_changes_between_members_as_percent_of_their_mean_size": null}}}, {"quantity": "binding of the last atom, against a lone adatom, in eV", "methods_and_checks": ["Slab DFT in our DFT code, on the lowest flat and heaped clusters that a search with learned potentials and DFT found. Each semilocal method relaxed those, and any hybrid's or VASP's values are single points. A positive binding is a gain. One that breaks or much stretches a bond of the slab counts as reacted, and is used only where no other was found, or where most clusters react. A cluster is heaped if an atom sits on top of others, or stands over 1.2 Å above one and clearly further from the slab, so an upright one counts. Any other is called flat, and can be tilted, puckered or even three-dimensional. Either may be a saddle. This method missed our own marks against measurements. In r²SCAN+rVV10, dimers' binding on metals had a median error of 47% (0.09 eV; always guessing the measured median gives 34%), too strong in 6 of 14, with the right sign in 10 of 11 changes over 0.1 eV. Lone atoms' binding, nearly all on metals, had a median error of 26% (0.53 eV; always guessing the measured median gives 15%), too strong in 21 of 26, with the right sign in 48 of 62 changes over 0.1 eV. Whether the flat cluster of six is the lower gave the observed wetting in 50 of 59 pairs, and wrongly said 'wets' in 9 and 'does not wet' in 0, while guessing that metals alone are wetted gets 50. No nitride, silica or passivated face was among these. The search can miss a form's lowest cluster, and the slab, its mesh or a sheet's cell can be too small. A search of twice the effort from another seed, on 25 random pairs whose surface mostly stays intact, ended over 0.1 eV lower for 8 of 129 structures and as much higher for 1 (by at most 1.2 eV, or 11% of that one's binding against free atoms). It found 6 forms that the first hadn't, and missed 3. With a denser mesh (and a metal one layer thicker) or a wider sheet, the binding per atom of 12 clusters of four against free atoms moved by at most 0.09 eV (2%). Heaped less flat moved by at most 0.11 eV (10% of its mean size), but for one case whose new search missed the lowest heap, by 2.0 eV."], "members": [{"member": "2 atoms", "note": "Its flat form's atoms differ in height by 1.7 Å, so that form isn't a level layer.", "r²SCAN+rVV10": 1.9, "PBEsol": 2.26, "rev-vdW-DF2": 2.03, "HSE06+D3(BJ)": 1.85}, {"member": "3 atoms", "note": "Its own record lists doubts.", "r²SCAN+rVV10": 0.95, "PBEsol": 0.99, "rev-vdW-DF2": 0.85}, {"member": "4 atoms", "note": "Its own record lists doubts.", "r²SCAN+rVV10": 1.88, "PBEsol": 1.99, "rev-vdW-DF2": 1.88}, {"member": "5 atoms", "note": "Its flat form's atoms differ in height by 0.9 Å, so that form isn't a level layer. Its own record lists doubts.", "r²SCAN+rVV10": 1.53, "PBEsol": 1.66, "rev-vdW-DF2": 1.41}, {"member": "6 atoms", "note": "Its flat form's atoms differ in height by 0.8 Å, so that form isn't a level layer.", "r²SCAN+rVV10": 2.18, "PBEsol": 2.39, "rev-vdW-DF2": 2.19}], "agreement": {"margin": 0.05, "all methods": {"on_each_member's_sign": {"agree": 5, "disagree": 0}, "on_each_pair's_order": {"agree": 9, "disagree": 0, "too_close_to_tell": 1}}, "PBEsol against r²SCAN+rVV10": {"on_each_member's_sign": {"agree": 5, "disagree": 0}, "on_each_pair's_order": {"agree": 9, "disagree": 0, "too_close_to_tell": 1}, "mean_difference": 0.17, "mean_absolute_difference_as_percent_of_the_mean_size": 10.1, "mean_absolute_difference_in_changes_between_members_as_percent_of_their_mean_size": 26.1}, "rev-vdW-DF2 against r²SCAN+rVV10": {"on_each_member's_sign": {"agree": 5, "disagree": 0}, "on_each_pair's_order": {"agree": 9, "disagree": 0, "too_close_to_tell": 1}, "mean_difference": -0.016, "mean_absolute_difference_as_percent_of_the_mean_size": 4.3, "mean_absolute_difference_in_changes_between_members_as_percent_of_their_mean_size": 21.6}}}, {"quantity": "energy per atom over the bulk metal, in eV", "methods_and_checks": ["Slab DFT in our DFT code, on the lowest flat and heaped clusters that a search with learned potentials and DFT found. Each semilocal method relaxed those, and any hybrid's or VASP's values are single points. A positive binding is a gain. One that breaks or much stretches a bond of the slab counts as reacted, and is used only where no other was found, or where most clusters react. A cluster is heaped if an atom sits on top of others, or stands over 1.2 Å above one and clearly further from the slab, so an upright one counts. Any other is called flat, and can be tilted, puckered or even three-dimensional. Either may be a saddle. This method missed our own marks against measurements. In r²SCAN+rVV10, dimers' binding on metals had a median error of 47% (0.09 eV; always guessing the measured median gives 34%), too strong in 6 of 14, with the right sign in 10 of 11 changes over 0.1 eV. Lone atoms' binding, nearly all on metals, had a median error of 26% (0.53 eV; always guessing the measured median gives 15%), too strong in 21 of 26, with the right sign in 48 of 62 changes over 0.1 eV. Whether the flat cluster of six is the lower gave the observed wetting in 50 of 59 pairs, and wrongly said 'wets' in 9 and 'does not wet' in 0, while guessing that metals alone are wetted gets 50. No nitride, silica or passivated face was among these. The search can miss a form's lowest cluster, and the slab, its mesh or a sheet's cell can be too small. A search of twice the effort from another seed, on 25 random pairs whose surface mostly stays intact, ended over 0.1 eV lower for 8 of 129 structures and as much higher for 1 (by at most 1.2 eV, or 11% of that one's binding against free atoms). It found 6 forms that the first hadn't, and missed 3. With a denser mesh (and a metal one layer thicker) or a wider sheet, the binding per atom of 12 clusters of four against free atoms moved by at most 0.09 eV (2%). Heaped less flat moved by at most 0.11 eV (10% of its mean size), but for one case whose new search missed the lowest heap, by 2.0 eV."], "members": [{"member": "2 atoms", "note": "Its flat form's atoms differ in height by 1.7 Å, so that form isn't a level layer.", "r²SCAN+rVV10": 1.81, "PBEsol": 1.73, "rev-vdW-DF2": 1.53}, {"member": "3 atoms", "note": "Its own record lists doubts.", "r²SCAN+rVV10": 1.81, "PBEsol": 1.77, "rev-vdW-DF2": 1.58}, {"member": "4 atoms", "note": "Its own record lists doubts.", "r²SCAN+rVV10": 1.58, "PBEsol": 1.55, "rev-vdW-DF2": 1.35}, {"member": "5 atoms", "note": "Its flat form's atoms differ in height by 0.9 Å, so that form isn't a level layer. Its own record lists doubts.", "r²SCAN+rVV10": 1.51, "PBEsol": 1.48, "rev-vdW-DF2": 1.31}, {"member": "6 atoms", "note": "Its flat form's atoms differ in height by 0.8 Å, so that form isn't a level layer.", "r²SCAN+rVV10": 1.35, "PBEsol": 1.31, "rev-vdW-DF2": 1.15}], "agreement": {"margin": 0.04, "all methods": {"on_each_member's_sign": {"agree": 5, "disagree": 0}, "on_each_pair's_order": {"agree": 8, "disagree": 0, "too_close_to_tell": 2}}, "PBEsol against r²SCAN+rVV10": {"on_each_member's_sign": {"agree": 5, "disagree": 0}, "on_each_pair's_order": {"agree": 9, "disagree": 0, "too_close_to_tell": 1}, "mean_difference": -0.044, "mean_absolute_difference_as_percent_of_the_mean_size": 2.7, "mean_absolute_difference_in_changes_between_members_as_percent_of_their_mean_size": 9.0}, "rev-vdW-DF2 against r²SCAN+rVV10": {"on_each_member's_sign": {"agree": 5, "disagree": 0}, "on_each_pair's_order": {"agree": 8, "disagree": 0, "too_close_to_tell": 2}, "mean_difference": -0.228, "mean_absolute_difference_as_percent_of_the_mean_size": 14.1, "mean_absolute_difference_in_changes_between_members_as_percent_of_their_mean_size": 15.6}}}]}